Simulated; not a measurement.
{"reaction": "WCl5 + Si(OOH)(OSiH3)3 → W(OOSi(OSiH3)3)Cl4 + HCl", "site": "Si(OOH)(OSiH3)3 stands for a hydroperoxide. The surface is silica.", "what": "Exchange. It breaks W–Cl and H–O, and makes W–O and H–Cl.", "about": "In area-selective deposition, unwanted growth often starts at a few sites or flaws of the surface that should stay bare. This is one first reaction at such a site, of a precursor, a fragment of one, an inhibitor, a co-reactant or a by-product. The second reactant is a small molecule that stands for one site of a surface, and its other groups only cap the bonds that would go on into the solid. It's free in the gas, so it lacks the solid's stiffness, crowding and neighbouring sites, and a cap that bends round and binds can set a value or a trend. Each molecule is taken as a monomer, though some dimerise, as many of Al's do. The entropies and rates are those of two free molecules, so they don't give a chance of sticking to a surface. The reaction was listed by rule, so the same pair may react faster in another way, and its molecules may never have been made. A complex may be held by a cap, and needn't be the lowest. Formulas show which atoms were joined at the start, and no multiple bonds.", "method": {"program": "PySCF 2.15.1, in Gaussian basis sets with density fitting. Elements beyond Kr have scalar-relativistic core potentials, and lighter ones no relativity.", "search": "The learned potential OrbMol-v2 searched each molecule's shapes, conformers and spins. It sought the path from random guesses with the bonds half made, and by drawing the free molecules together, and followed each saddle down on both sides. Isomers of one complex are taken to interconvert freely.", "structures": "The lowest few forms of each molecule and the lowest path's saddles were relaxed in ωB97X-D3(BJ), in def2-TZVP with def2-SVP on C and H. So were that path's intermediates, and the reactants' complex and the deepest one where the potential binds them by over 34 kJ/mol, in one whole spin. That functional also gave the harmonic vibrations (by finite differences), the dipoles, the Mayer bond orders and the Hirshfeld charges, whose free atoms are spherical, spin-restricted Hartree–Fock ones.", "energies": "Single points on those structures in def2-TZVPD, with no counterpoise correction. ωB97M-V is the main method, and each molecule has the spin that is lowest in it. Open shells are unrestricted, and so is a singlet saddle, pair's complex or molecule with a partly filled d shell, where ωB97X-D3(BJ) finds that lower. Those states were tested for stability only in that functional, from which the others start. The d⁰ molecules of Cr, Ru and Os were tested too, unless a doubt says otherwise, but are taken as open shells only where all four functionals prefer that by 8 kJ/mol or more, since exact exchange favours it. Other singlet molecules are restricted and untested. r²SCAN has no exact exchange, and usually puts barriers too low. Spin–orbit coupling is left out, but for the levels of free O, OH and halogen atoms, which are from separate first-order PBE0 runs in our DFT code.", "thermal_terms": "Ideal gases at 1 bar, of rigid rotors with unscaled harmonic vibrations, each in one conformer. The entropy of modes under about 100 cm⁻¹ is damped by Grimme's formula. All the methods share these terms.", "rates": "Transition-state theory from the free reactants over each saddle, with Eckart's tunnelling. That is in series with their meeting, as hard spheres 5 Å across, and with the products' parting, by detailed balance with such a meeting (or for a single product, with its falling apart at kT/h). They're forward rates, in the limit of high pressure, with any complex in a steady state. An error of 10 kJ/mol changes one eightfold at 300 °C. The shared entropies' error can be tenfold too, and isn't in the spread."}, "known_errors": ["Against measurements on small molecules, ωB97M-V missed three of our five marks. Its reaction enthalpies are off by 7 kJ/mol on average (8%) in 27 cases with no transition metal, which passed, and by 20 (24%) in 14 with one, which missed. Its 16 rates of abstraction are off threefold on average, which passed. Its 12 other rates are off twentyfold, and their changes between like cases by 106%, which missed. The worst are its only two of transition metals: Ti(NMe2)4 with NH3 is ten million times too slow, for no known reason, and Fe(CO)4 with H2, which changes spin, 20,000 times too fast. Its 20 activation energies are off by 7 kJ/mol (42%), which missed. In that order CCSD(T), which lacks that Ti case, is off by 6%, 16%, elevenfold, eightfold and 21%. Four more cases have no calculated rate. Nearly all the rates are of silanes and germanes, and none is of Mo, W, Ru, Rh or Ir, nor of an exchange between centres, a silylation, an addition to an oxo or a transfer of O.", "In 47 random cases with a rate, most of them small, a separate search from other random starts gave one over ten times higher in 1 (2%), by 300,000 times, and over ten times lower in 2.", "DFT refines only the potential's lowest saddle for a stage, unless that fails. ", "No site's model was checked against a measurement on a surface. So a small difference between two sites may be chance."], "molecules": {"WCl5": {"spin": "doublet", "reacting_bonds": ["W–Cl 2.30 Å, order 1.10"], "charges_e": ["W +0.51"], "dipole_D": 0.77, "symmetry_number": 6}, "Si(OOH)(OSiH3)3": {"spin": "singlet", "reacting_bonds": ["H–O 0.97 Å, order 0.96"], "dipole_D": 1.13, "symmetry_number": 1}, "W(OOSi(OSiH3)3)Cl4": {"spin": "doublet", "reacting_bonds": ["W–O 1.90 Å, order 1.01"], "charges_e": ["W +0.55"], "dipole_D": 3.32, "symmetry_number": 1}, "HCl": {"spin": "singlet", "reacting_bonds": ["H–Cl 1.28 Å, order 0.99"], "dipole_D": 1.26, "symmetry_number": 1}}, "reaction_enthalpy_at_298_K_kJ_mol": {"ωB97M-V": -39.2, "PW6B95-D3(BJ)": -40.1, "PBE0-D3(BJ)": -29.5, "r²SCAN-D4": -33.3, "range": "10.6 kJ/mol, 30% of their mean size", "signs": "agree"}, "of_which_zero_point_kJ_mol": -10.1, "reaction_entropy_at_298_K_J_mol_K": -59.6, "ωB97M-V_reaction_free_energy_at_1_bar_kJ_mol": {"100 °C": -16.8, "200 °C": -10.8, "300 °C": -5.0, "400 °C": 0.8}, "paths": [{"whole_spin": "doublet", "tries": 200, "path": "The lowest that one search found. A lower one may exist.", "another_search": "Those tries were in two searches, of which the other gave a path that DFT didn't confirm whole.", "stages": [{"saddle_between": "the reactants' complex and the products' complex, by descents on the potential, whose saddle is like this one", "imaginary_mode_cm-1": "760i", "enthalpy_over_the_free_reactants_at_298_K_kJ_mol": {"ωB97M-V": 3.7, "PW6B95-D3(BJ)": 3.3, "PBE0-D3(BJ)": -3.2, "r²SCAN-D4": -12.5, "range": "16.2 kJ/mol, of values near zero", "signs": "differ"}, "of_which_zero_point_kJ_mol": -11.0, "entropy_at_298_K_J_mol_K": -197.5, "parting": ["W–Cl 2.62 Å, order 0.51", "H–O 1.36 Å, order 0.26"], "forming": ["W–O 2.04 Å, order 0.68", "H–Cl 1.44 Å, order 0.65"], "charge_on_the_first_reactants_atoms_e": 0.03, "spin_on_them": 0.99, "structure_Å": "W 0.00 0.00 0.00; Cl -1.30 -0.20 -2.26; Cl 1.57 -1.42 -0.85; Cl 0.86 1.86 -0.88; Cl -1.82 1.09 0.90; Cl 0.93 -0.16 2.03; O -1.29 -1.58 -0.03; H -1.58 -1.25 -1.31; O -0.77 -2.89 0.18; Si -1.72 -3.47 1.46; O -3.27 -3.37 1.05; Si -4.39 -2.16 0.85; H -4.17 -1.10 1.86; H -4.26 -1.60 -0.52; H -5.73 -2.77 1.02; O -1.24 -5.00 1.61; Si -1.56 -6.46 0.91; H -2.73 -7.08 1.59; H -0.37 -7.32 1.09; H -1.86 -6.27 -0.53; O -1.42 -2.62 2.78; Si -0.47 -2.68 4.13; H -0.97 -3.75 5.03; H 0.93 -2.99 3.74; H -0.54 -1.37 4.80"}], "lowest_complexes_found": [{"what": "the reactants' complex", "enthalpy_over_the_free_reactants_at_298_K_kJ_mol": {"ωB97M-V": -84.4, "PW6B95-D3(BJ)": -88.9, "PBE0-D3(BJ)": -81.4, "r²SCAN-D4": -81.7, "range": "7.5 kJ/mol, 9% of their mean size", "signs": "agree"}, "entropy_at_298_K_J_mol_K": -211.3, "parting": ["W–Cl 2.36 Å, order 0.94", "H–O 0.99 Å, order 0.90"], "forming": ["W–O 3.12 Å, order 0.03", "H–Cl 2.18 Å, order 0.10"], "other_bonds_between_the_two": ["W–O 2.20 Å, order 0.34"], "charge_on_the_first_reactants_atoms_e": -0.06, "spin_on_them": 0.97}]}], "rates": {"°C": [100, 200, 300, 400], "log10_rate_constant_cm3_per_molecule_and_s": {"ωB97M-V": [-17.2, -17.1, -16.9, -16.8], "PW6B95-D3(BJ)": [-17.2, -17.0, -16.9, -16.8], "PBE0-D3(BJ)": [-16.4, -16.4, -16.3, -16.3], "r²SCAN-D4": [-15.1, -15.4, -15.5, -15.6], "range": [2.1, 1.7, 1.4, 1.2]}, "ωB97M-V_log10_chance_per_collision": [-7.5, -7.4, -7.3, -7.2], "ωB97M-V_limited_at_300_°C_by": "a saddle", "ωB97M-V_tunnelling_factor_at_the_highest_saddle": [1.3, 1.2, 1.1, 1.1]}, "doubts": ["An open 5d shell has strong spin–orbit coupling, which is left out, and can move these energies by tens of kJ/mol.", "Some of these results are doubtful; see the notes after them."], "notes_on_the_results": {"doubts": ["In the product the new group has bent back and binds the metal again (W–O 2.12 Å, order 0.38), which lowers its enthalpy and entropy. A surface may not allow that, unless it's by a neighbouring group of the site itself."]}, "run_times": ["search over shapes, conformers and spins, with the learned potential OrbMol-v2, 4 runs (2 to 23 atoms): 10 to 270 s each on 4 vCPUs (AMD EPYC, Intel Xeon).", "ωB97X-D3(BJ) relaxations and vibrations, and single points in four functionals, in PySCF, 2 runs (6 to 19 atoms): 965 to 1,793 s each on 16 vCPUs (AMD EPYC).", "ωB97X-D3(BJ) relaxations and vibrations, and single points in four functionals, in PySCF (23 atoms): 18,653 s on 32 vCPUs (AMD EPYC).", "ωB97X-D3(BJ) relaxations and vibrations, and single points in four functionals, in PySCF (2 atoms): 8 s on 4 vCPUs (AMD EPYC).", "search for a reaction's path, with the learned potential OrbMol-v2, 2 runs (25 atoms): 749 to 859 s each on 16 vCPUs (AMD EPYC).", "ωB97X-D3(BJ) saddle search and vibrations, and single points in four functionals, in PySCF (25 atoms): 14,981 s on 32 vCPUs (AMD EPYC).", "ωB97X-D3(BJ) relaxation of a complex, its vibrations, and single points in four functionals, in PySCF, 2 runs (25 atoms): 17,867 to 19,607 s each on 32 vCPUs (AMD EPYC, Intel Xeon).", "ωB97X-D3(BJ) single points along a path, in PySCF (25 atoms): 10,073 s on 32 vCPUs (Intel Xeon)."]}